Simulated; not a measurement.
{"material": "Pm-3m MgAg(100) on I23 Bi₁₂SiO₂₀(100)", "family": "metals on semiconductors and insulators", "design": {"substrate": "Bi12SiO20", "film": "MgAg", "fit": 1}, "method": "One abrupt interface between two stoichiometric slabs in vacuum, at 0 K, with the film strained to the substrate. Indices are on the axes of each space group's standard setting. Each crystal was relaxed beforehand in r²SCAN+rVV10 in VASP. The learned potential PET-MAD ranked its faces and endings, and with D3 chose the arrangement, and but for magnetic metals and some other magnets set the film's thinning and inner displacements and each slab's far face, which DFT holds as they are. r²SCAN+rVV10 in our DFT code (PAW, 480 eV, dipole correction) relaxed up to 6 Å on each side of the interface, and the same atoms of each slab alone, for up to three pairs of endings. The values are those of the pair with the highest work of separation less the cost of its two cuts, which is the potential's less what the bare slabs gain in DFT. Band edges are those of the unstrained bulk crystals in HSE06, plus any spin–orbit shift, lined up by the atoms' potentials in each slab's middle, and followed to the interface along any field there. The spin–orbit shifts of Bi₁₂SiO₂₀ are HSE06's own, on that build. They're how far the whole zone's edges move, against the mean potential, when the coupling is turned on.", "check_against_measurements": {"summary": "The barriers were compared with published measurements on 249 pairs, whatever face was measured and with a pair's two barriers related by its measured gap, and were 0.45 eV off for electrons and 0.53 for holes (root mean square), with the largest misses on wide gaps. Their differences between two substrates under one metal beat predicting none, though for electrons only narrowly without the gaps of over 5 eV, but those between two metals on one substrate didn't: they were 0.44 eV off against 0.38, though 70% of those measured at 0.2 eV or more had the right sign. The works were compared with those of 62 pairs, mostly from liquid drops on ceramics or glass and then raised by 28% (the median by which the solid metals' calculated surface energies exceed their liquids' measured surface tensions), and were 0.76 J/m² too high on average, most of all on nitrides, SiC and diamond, and their differences were worse than predicting none (1.04 against 0.54 J/m²). The dipole is unchecked. Where two metals' barriers were calculated to differ by 0.65 eV or more, the measured difference was typically a third of that, so a ranking of metals is the calculation's, and may not hold in real contacts. The 25 electron barriers that were calculated at 0.6 eV or less, with 1.5 eV or more for holes, were 0.5 eV too low on average. About a fifth of the library was added after this comparison: most of its magnets, ordered alloys and semimetals, every crystal of over 24 atoms, and those with Pr, Nd or a noble gas. Eleven electron barriers with those metals, seven of them Cr's, were then 0.77 eV off, or 0.43 without Cr on BN, which was 2.2 eV too low. Three more were stopped unfinished.", "properties": {"electron barrier": {"bar": "missed, with an error in a change of substrate of 0.63 eV, against a bar of 0.40 and 1.31 for predicting no change", "least_change_taken_as_resolved": "0.65 eV"}, "hole barrier": {"bar": "missed, with an error in a change of substrate of 0.80 eV, against a bar of 0.40 and 1.71 for predicting no change", "least_change_taken_as_resolved": "0.8 eV"}}, "failed": {"a barrier's change between two metals on one substrate": "an error of 0.44 eV, against a bar of 0.40 and 0.38 for predicting no change", "work of separation": "an error in a change of 1.04 J/m², against a bar of 0.45 and 0.54 for predicting no change"}}, "known_limit": "Against measurements of liquid metals on crystals with a gap, this method's works of separation did worse than predicting no change. They are those of ideal, clean faces, and can be many times the measured ones, above all on diamond, SiC and nitrides.", "warnings": ["Only those faces of Bi₁₂SiO₂₀ that have small cells were tried, so it may have one of lower energy.", "Nothing tests how far the two crystals would react in time, or whether this interface could be grown. Other faces, endings or oxygen contents can give very different values."], "caution": "Some of these results are doubtful; see the notes after them.", "substrate": {"formula": "Bi12SiO20", "space_group": "I23", "lattice_lengths_A": [10.07, 10.07, 10.07], "face": "(100)", "cells_in_the_ending": 1, "outer_planes_before_relaxing": "O₂, Bi₄SiO₄ at 1.0 Å, O₂ at 1.9 Å, O₂ at 2.3 Å", "on_the_relaxed_bare_face": "each element's outermost atom lies at a depth of 0.0 Å for O, 0.7 Å for Bi and 0.8 Å for Si", "hse06_gap_eV": 3.2, "r2scan_rvv10_gap_without_spin_orbit_coupling_eV": 2.82, "spin_orbit_coupling_included": true, "bare_ionisation_energy_eV": 6.61, "bare_electron_affinity_eV": 3.41}, "film": {"formula": "MgAg", "space_group": "Pm-3m", "lattice_lengths_A": [3.286, 3.286, 3.286], "face": "(100)", "cells_in_the_ending": 1, "outer_planes_before_relaxing": "Mg, Ag at 1.6 Å", "on_the_relaxed_bare_face": "each element's outermost atom lies at a depth of 0.0 Å for Mg and 1.5 Å for Ag", "note": "The lattice lengths are the unstrained crystal's, and the bare levels the strained film's.", "bare_work_function_eV": 3.5}, "fit": "9 cells of MgAg(100) on 1 of Bi₁₂SiO₂₀(100), with [001] along [001], in 101.4 Å² and 204 atoms; the film is strained by +2.2% and +2.2% in the plane and −2.7% along its normal", "values": {"electron_barrier_eV": null, "hole_barrier_eV": null, "work_of_separation_J_per_m2": 2.07, "shortest_distance_across_A": 1.91, "interface_dipole_eV": null}, "standard_errors": {"electron_barrier_eV": null, "hole_barrier_eV": null, "interface_dipole_eV": null}, "definitions": {"electron_barrier_eV": "The substrate's conduction edge less the Fermi level.", "hole_barrier_eV": "The Fermi level less the substrate's valence edge.", "work_of_separation_J_per_m2": "The energy to part the interface into two relaxed slabs, with the film still strained.", "shortest_distance_across_A": "The shortest distance between an atom of the substrate and one of the film.", "interface_dipole_eV": "How far joining raises the film's levels against the substrate's, from where a common vacuum level puts them.", "standard_errors": "Rough allowances for tied endings, a field in a slab, charge in r²SCAN's bands or a semimetal's gap on the k-mesh. They aren't statistical, and leave out the method's own error."}, "search": ["the learned potential PET-MAD, with D3's dispersion, relaxed 32 placings of 4 pairs of endings, and has a work of separation of 2.35 J/m² for this one", "Bi₁₂SiO₂₀ ends, before relaxing and in one cell of its face, in O₂, Bi₄SiO₄ at 1.0 Å, O₂ at 1.9 Å, O₂ at 2.3 Å", "MgAg ends, before relaxing and in one cell of its face, in Mg, Ag at 1.6 Å"], "other_endings": null, "bonding": "shortest distance across 1.91 Å (Mg–O, the film's atom first); contacts within 1.17 times their covalent radii and 0.7 Å of both atoms' shortest: Mg–O 15.8 per nm² at 1.91–2.21 Å, Mg–Si 1.0 per nm² at 2.74 Å, Ag–Bi 2.0 per nm² at 2.90–3.40 Å, Mg–Bi 2.0 per nm² at 2.94–3.17 Å", "structure": {"cell_A": [[10.07, 0.0, 0.0], [0.0, 10.07, 0.0], [0.0, 0.0, 46.08]], "symbols": "O O Bi Bi Bi Bi O O O O O O O O Bi Bi Bi Bi O O O O Bi Bi O O Si O O Bi Bi O O O O Bi Bi Bi Bi O O O O O O O O Bi Bi Bi Bi O O O O Bi Bi O O Si O O Bi Bi O O O O Bi Bi Bi Bi O O O O O O O O Bi Bi Bi Bi O O O O Bi Bi O O Si O O Bi Bi O O O O Bi Bi Bi Bi O O O O O O O O Bi Bi Bi Bi O O O O Bi Bi O O Si O O Bi Bi O O Ag Mg Ag Mg Ag Mg Ag Mg Ag Mg Ag Mg Ag Mg Ag Mg Ag Mg Ag Mg Ag Mg Ag Mg Ag Mg Ag Mg Ag Mg Ag Mg Ag Mg Ag Mg Ag Mg Ag Mg Ag Mg Ag Mg Ag Mg Ag Mg Ag Mg Ag Mg Ag Mg Ag Mg Ag Mg Ag Mg Ag Mg Ag Mg Ag Mg Ag Mg Ag Mg Ag Mg", "substrate_atoms": 132, "positions_from_the_learned_potential_A": [[6.63, 5.03, 6.95], [3.43, 5.04, 6.95], [6.82, 9.82, 7.45], [3.25, 0.26, 7.45], [4.97, 6.69, 7.4], [5.09, 3.38, 7.4], [7.86, 7.98, 7.76], [2.21, 2.1, 7.77], [9.87, 3.73, 7.9], [0.2, 6.36, 7.88], [4.95, 1.27, 8.12], [5.12, 8.81, 8.11], [3.08, 7.05, 8.59], [6.98, 3.03, 8.59], [9.78, 8.18, 8.7], [0.28, 1.9, 8.7], [1.93, 5.15, 8.46], [8.12, 4.93, 8.46], [2.47, 9.9, 9.32], [7.6, 0.17, 9.32], [5.77, 6.12, 9.42], [4.3, 3.95, 9.43], [3.26, 8.15, 10.42], [6.81, 1.93, 10.42], [1.31, 2.55, 10.47], [8.75, 7.52, 10.46], [5.03, 5.04, 10.44], [8.76, 2.58, 10.72], [1.31, 7.5, 10.72], [6.82, 8.32, 10.73], [3.25, 1.75, 10.73], [6.08, 4.23, 11.39], [3.99, 5.86, 11.38], [2.44, 0.16, 11.95], [7.63, 9.91, 11.95], [1.83, 4.89, 12.33], [8.24, 5.18, 12.33], [9.92, 1.76, 12.4], [0.15, 8.31, 12.4], [3.05, 3.05, 12.56], [7.02, 7.02, 12.56], [4.9, 8.73, 13.05], [5.17, 1.34, 13.05], [9.94, 6.38, 13.13], [0.13, 3.69, 13.13], [8.08, 1.99, 13.62], [1.99, 8.08, 13.62], [4.89, 3.28, 13.78], [5.18, 6.79, 13.78], [6.86, 0.15, 13.85], [3.21, 9.92, 13.85], [7.51, 4.9, 14.26], [2.56, 5.17, 14.26], [0.95, 0.95, 14.65], [9.12, 9.12, 14.65], [8.31, 3.21, 15.46], [1.76, 6.86, 15.46], [6.38, 7.59, 15.47], [3.69, 2.48, 15.47], [0.0, 0.0, 15.6], [3.69, 7.59, 15.74], [6.38, 2.48, 15.74], [1.76, 3.21, 15.75], [8.31, 6.86, 15.75], [0.95, 9.12, 16.56], [9.12, 0.95, 16.56], [7.51, 5.17, 16.95], [2.56, 4.9, 16.95], [6.86, 9.92, 17.36], [3.21, 0.15, 17.36], [4.89, 6.79, 17.43], [5.18, 3.28, 17.43], [8.08, 8.08, 17.59], [1.99, 1.99, 17.59], [9.94, 3.69, 18.08], [0.13, 6.38, 18.08], [4.9, 1.34, 18.16], [5.17, 8.73, 18.16], [3.05, 7.02, 18.65], [7.02, 3.05, 18.65], [9.92, 8.31, 18.81], [0.15, 1.76, 18.81], [1.83, 5.18, 18.88], [8.24, 4.89, 18.88], [2.48, 9.94, 19.3], [7.59, 0.13, 19.3], [5.99, 5.99, 19.69], [4.08, 4.08, 19.69], [3.28, 8.24, 20.49], [6.79, 1.83, 20.49], [1.34, 2.56, 20.51], [8.73, 7.51, 20.51], [5.04, 5.04, 20.64], [8.73, 2.56, 20.77], [1.34, 7.51, 20.77], [6.79, 8.24, 20.79], [3.28, 1.83, 20.79], [5.98, 4.09, 21.62], [4.07, 5.96, 21.6], [2.5, 0.23, 22.1], [7.54, 9.98, 21.97], [1.93, 4.85, 22.29], [8.19, 5.32, 22.47], [9.86, 1.84, 22.42], [0.19, 8.42, 22.4], [3.14, 3.08, 22.63], [6.98, 7.15, 22.79], [4.83, 8.81, 23.17], [5.15, 1.43, 23.86], [9.93, 6.5, 23.22], [0.08, 3.77, 23.18], [8.02, 2.0, 23.67], [1.99, 8.15, 23.74], [4.96, 3.54, 23.83], [5.17, 6.93, 24.03], [7.0, 0.12, 23.99], [3.25, 9.99, 24.01], [7.35, 4.72, 24.31], [2.7, 5.36, 24.18], [9.84, 1.17, 26.68], [9.47, 9.6, 24.45], [8.68, 3.37, 25.37], [1.3, 6.64, 25.15], [5.37, 7.95, 25.96], [4.29, 3.61, 26.11], [9.57, 9.72, 26.05], [2.72, 6.71, 26.95], [7.09, 2.51, 26.8], [2.14, 2.59, 26.23], [8.75, 6.0, 27.18], [0.7, 8.87, 26.76], [8.06, 9.49, 26.68], [9.41, 2.44, 39.13], [7.74, 4.11, 37.67], [9.41, 2.44, 36.04], [7.74, 4.12, 34.47], [9.42, 2.44, 32.88], [7.66, 4.17, 31.29], [9.28, 2.37, 29.93], [7.3, 3.9, 28.29], [2.7, 2.44, 39.13], [1.02, 4.11, 37.67], [2.7, 2.44, 36.04], [1.02, 4.12, 34.47], [2.7, 2.44, 32.88], [1.07, 4.03, 31.32], [3.0, 2.31, 29.23], [0.77, 4.07, 28.31], [6.06, 2.44, 39.13], [4.38, 4.11, 37.67], [6.06, 2.44, 36.04], [4.38, 4.12, 34.47], [6.06, 2.44, 32.88], [4.48, 4.1, 31.09], [6.0, 2.13, 29.83], [3.73, 5.03, 27.37], [9.41, 9.15, 39.13], [7.74, 0.76, 37.67], [9.41, 9.15, 36.04], [7.74, 0.76, 34.47], [9.42, 9.15, 32.88], [7.69, 0.65, 31.32], [9.47, 9.2, 29.9], [8.01, 1.04, 27.84], [2.7, 9.15, 39.13], [1.02, 0.76, 37.67], [2.7, 9.15, 36.04], [1.02, 0.76, 34.47], [2.7, 9.15, 32.88], [1.12, 0.82, 31.24], [2.8, 9.18, 29.76], [1.14, 0.48, 28.05], [6.06, 9.15, 39.13], [4.38, 0.76, 37.67], [6.06, 9.15, 36.04], [4.38, 0.76, 34.47], [6.06, 9.15, 32.88], [4.31, 0.77, 31.36], [5.84, 9.22, 29.56], [5.16, 2.21, 27.17], [9.41, 5.79, 39.13], [7.74, 7.47, 37.67], [9.41, 5.79, 36.04], [7.74, 7.47, 34.47], [9.42, 5.79, 32.88], [7.63, 7.49, 31.19], [9.57, 5.91, 29.92], [6.89, 8.08, 27.16], [2.7, 5.79, 39.13], [1.02, 7.47, 37.67], [2.7, 5.79, 36.04], [1.02, 7.47, 34.47], [2.7, 5.79, 32.88], [1.1, 7.54, 31.34], [2.69, 5.75, 29.88], [1.21, 7.5, 28.13], [6.06, 5.79, 39.13], [4.38, 7.47, 37.67], [6.06, 5.79, 36.04], [4.38, 7.47, 34.47], [6.06, 5.79, 32.88], [4.41, 7.47, 31.3], [5.79, 6.16, 29.27], [4.12, 7.99, 27.5]], "relaxed_positions_A": [[6.63, 5.03, 6.95], [3.43, 5.04, 6.95], [6.82, 9.82, 7.45], [3.25, 0.26, 7.45], [4.97, 6.69, 7.4], [5.09, 3.38, 7.4], [7.86, 7.98, 7.76], [2.21, 2.1, 7.77], [9.87, 3.73, 7.9], [0.2, 6.36, 7.88], [4.95, 1.27, 8.12], [5.12, 8.81, 8.11], [3.08, 7.05, 8.59], [6.98, 3.03, 8.59], [9.78, 8.18, 8.7], [0.28, 1.9, 8.7], [1.93, 5.15, 8.46], [8.12, 4.93, 8.46], [2.47, 9.9, 9.32], [7.6, 0.17, 9.32], [5.77, 6.12, 9.42], [4.3, 3.95, 9.43], [3.26, 8.15, 10.42], [6.81, 1.93, 10.42], [1.31, 2.55, 10.47], [8.75, 7.52, 10.46], [5.03, 5.04, 10.44], [8.76, 2.58, 10.72], [1.31, 7.5, 10.72], [6.82, 8.32, 10.73], [3.25, 1.75, 10.73], [6.08, 4.23, 11.39], [3.99, 5.86, 11.38], [2.44, 0.16, 11.95], [7.63, 9.91, 11.95], [1.83, 4.89, 12.33], [8.24, 5.18, 12.33], [9.92, 1.76, 12.4], [0.15, 8.31, 12.4], [3.05, 3.05, 12.56], [7.02, 7.02, 12.56], [4.9, 8.73, 13.05], [5.17, 1.34, 13.05], [9.94, 6.38, 13.13], [0.13, 3.69, 13.13], [8.08, 1.99, 13.62], [1.99, 8.08, 13.62], [4.89, 3.28, 13.78], [5.18, 6.79, 13.78], [6.86, 0.15, 13.85], [3.21, 9.92, 13.85], [7.51, 4.9, 14.26], [2.56, 5.17, 14.26], [0.95, 0.95, 14.65], [9.12, 9.12, 14.65], [8.31, 3.21, 15.46], [1.76, 6.86, 15.46], [6.38, 7.59, 15.47], [3.69, 2.48, 15.47], [0.0, 0.0, 15.6], [3.69, 7.59, 15.74], [6.38, 2.48, 15.74], [1.76, 3.21, 15.75], [8.31, 6.86, 15.75], [0.95, 9.12, 16.56], [9.12, 0.95, 16.56], [7.51, 5.17, 16.95], [2.56, 4.9, 16.95], [6.86, 9.92, 17.36], [3.21, 0.15, 17.36], [4.89, 6.79, 17.43], [5.18, 3.28, 17.43], [8.08, 8.08, 17.59], [1.99, 1.99, 17.59], [9.94, 3.69, 18.08], [0.13, 6.38, 18.08], [4.9, 1.34, 18.16], [5.17, 8.73, 18.16], [3.05, 7.02, 18.65], [7.02, 3.05, 18.65], [9.92, 8.31, 18.81], [0.15, 1.76, 18.81], [1.83, 5.18, 18.88], [8.24, 4.89, 18.88], [2.48, 9.94, 19.3], [7.59, 0.13, 19.3], [5.99, 5.99, 19.69], [4.08, 4.08, 19.69], [3.28, 8.24, 20.49], [6.79, 1.83, 20.49], [1.34, 2.56, 20.51], [8.73, 7.51, 20.51], [5.04, 5.04, 20.64], [8.73, 2.56, 20.77], [1.34, 7.51, 20.77], [6.79, 8.24, 20.79], [3.28, 1.83, 20.79], [5.97, 4.08, 21.59], [4.06, 5.98, 21.57], [2.53, 0.21, 22.06], [7.5, 9.99, 21.93], [1.93, 4.87, 22.3], [8.21, 5.3, 22.47], [9.83, 1.87, 22.49], [0.19, 8.42, 22.43], [3.14, 3.09, 22.59], [7.01, 7.17, 22.77], [4.85, 8.81, 23.13], [5.12, 1.43, 23.81], [9.93, 6.49, 23.2], [0.03, 3.84, 23.11], [7.93, 2.04, 23.57], [2.0, 8.13, 23.68], [4.92, 3.54, 23.87], [5.22, 6.96, 24.03], [6.98, 0.16, 23.97], [3.25, 9.97, 24.01], [7.33, 4.74, 24.28], [2.73, 5.31, 24.18], [9.87, 1.16, 26.71], [9.51, 9.69, 24.43], [8.64, 3.41, 25.44], [1.36, 6.62, 25.19], [5.38, 8.01, 25.92], [4.24, 3.55, 26.12], [9.6, 9.74, 26.03], [2.75, 6.68, 26.96], [7.07, 2.51, 26.84], [2.02, 2.61, 26.1], [8.77, 5.99, 27.07], [0.73, 8.86, 26.71], [8.09, 9.48, 26.63], [9.41, 2.44, 39.14], [7.73, 4.11, 37.68], [9.41, 2.44, 36.05], [7.74, 4.11, 34.48], [9.41, 2.44, 32.88], [7.67, 4.18, 31.29], [9.27, 2.39, 29.92], [7.28, 3.93, 28.33], [2.7, 2.44, 39.14], [1.02, 4.11, 37.68], [2.7, 2.44, 36.05], [1.02, 4.11, 34.48], [2.7, 2.44, 32.88], [1.04, 4.03, 31.34], [2.99, 2.37, 29.36], [0.82, 4.03, 28.38], [6.06, 2.44, 39.14], [4.38, 4.11, 37.68], [6.06, 2.44, 36.05], [4.38, 4.11, 34.48], [6.06, 2.44, 32.88], [4.49, 4.12, 31.09], [6.0, 2.13, 29.86], [3.77, 4.99, 27.43], [9.41, 9.15, 39.14], [7.73, 0.76, 37.68], [9.41, 9.15, 36.05], [7.74, 0.76, 34.48], [9.41, 9.15, 32.88], [7.7, 0.65, 31.32], [9.45, 9.18, 29.87], [8.01, 1.02, 27.85], [2.7, 9.15, 39.14], [1.02, 0.76, 37.68], [2.7, 9.15, 36.05], [1.02, 0.76, 34.48], [2.7, 9.15, 32.88], [1.1, 0.82, 31.23], [2.8, 9.16, 29.77], [1.19, 0.49, 28.04], [6.06, 9.15, 39.14], [4.38, 0.76, 37.68], [6.06, 9.15, 36.05], [4.38, 0.76, 34.48], [6.06, 9.15, 32.88], [4.3, 0.76, 31.35], [5.88, 9.24, 29.56], [5.12, 2.18, 27.23], [9.41, 5.79, 39.14], [7.73, 7.47, 37.68], [9.41, 5.79, 36.05], [7.74, 7.47, 34.48], [9.41, 5.79, 32.88], [7.63, 7.47, 31.17], [9.52, 5.88, 29.87], [6.9, 8.09, 27.17], [2.7, 5.79, 39.14], [1.02, 7.47, 37.68], [2.7, 5.79, 36.05], [1.02, 7.47, 34.48], [2.7, 5.79, 32.88], [1.05, 7.53, 31.34], [2.63, 5.73, 29.89], [1.22, 7.5, 28.14], [6.06, 5.79, 39.14], [4.38, 7.47, 37.68], [6.06, 5.79, 36.05], [4.38, 7.47, 34.48], [6.06, 5.79, 32.88], [4.4, 7.46, 31.29], [5.81, 6.19, 29.27], [4.12, 8.0, 27.5]], "largest_force_eV_per_A": 0.035}, "notes_on_the_results": {"warnings": ["The Fermi level has reached r²SCAN's own conduction band, whose carriers hold it back, so the barriers are less sure. The edges are read just behind the relaxed atoms.", "The joined cell has rearranged, moving an atom of O in Bi₁₂SiO₂₀ by 2.3 Å and an atom of Mg in MgAg by 1.8 Å, and another search could end elsewhere.", "The crystals have begun to react or mix, and the values include that. These atoms have lost at least half of their shortest bonds to their own crystal, and are bonded to the other: 1 O of Bi₁₂SiO₂₀ (from Bi to Mg) and 1 Bi of Bi₁₂SiO₂₀ (from O to Mg).", "The comparison with measurements had no search of the whole zone, and took every spin–orbit shift from r²SCAN, so it doesn't test how the edges of Bi₁₂SiO₂₀ are found here."], "why_null": "Values of electron_barrier_eV, hole_barrier_eV, interface_dipole_eV and other_endings that aren't known to be sound are left out."}, "run_times": ["structure search with the learned potential PET-MAD and D3 (204 atoms): 1,040 s on 16 vCPUs (AMD EPYC).", "r²SCAN+rVV10 potentials and edges of a bulk crystal in our DFT code (33 atoms): 11 s on 16 vCPUs (AMD EPYC).", "HSE06 band edges of a bulk crystal in our DFT code (33 atoms): 18 s on 60 vCPUs (AMD EPYC).", "r²SCAN+rVV10 relaxation of a slab in our DFT code, 7 runs (72 to 204 atoms): 41 to 1,997 s each on 16 vCPUs (AMD EPYC, Intel Xeon).", "r²SCAN+rVV10 single point of a slab in our DFT code, 3 runs (204 atoms): 350 to 409 s each on 60 vCPUs (AMD EPYC, Intel Xeon).", "r²SCAN+rVV10 single point of a slab in our DFT code, 4 runs (72 to 132 atoms): 119 to 500 s each on 16 vCPUs (Intel Xeon).", "HSE06 band edges of Bi₁₂SiO₂₀, at listed points and over the zone, in our DFT code (33 atoms): 38 s on 16 vCPUs (AMD EPYC).", "HSE06 band edges of Bi₁₂SiO₂₀ over the zone, without and with spin–orbit coupling, each started from r²SCAN, in our DFT code (33 atoms): 369 s on 16 vCPUs (Intel Xeon)."]}